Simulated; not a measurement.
{"series": "Adsorption of H2O2 on TiN(111)", "what_changes": "how the surface is ended", "about": "These values are gathered from the members' own records, and the series may have further members that aren't given here. A pair of members is compared in the methods that have both. The methods disagree on it if two put it in opposite orders, each by more than any stated margin, and it's otherwise too close to tell if one is within that margin. Signs are counted likewise. A percentage is null where the mean size is within the margin. Agreement between methods doesn't show that they're right.", "quantities": [{"quantity": "adsorption energy, in eV", "methods_and_checks": ["Plane-wave PAW DFT, with one adsorbate in a periodic slab's cell. A learned potential proposed the poses, r²SCAN+rVV10 relaxed the best, and the other functionals took its lowest structure, which they relaxed again on metals and left as it was elsewhere, so another form may be lower in them. Each value is for the lowest structure found in which the adsorbate stays whole, counted from the clean slab and the free adsorbate, and is negative for binding. A member that reacted in every start, or in effect in its lowest structure, is missing. Reactions weren't searched for and no barrier was calculated, so a member with no remark on a lower product may be only metastable too. Members can also differ in their cell, as each one's coverage shows, and unlike surfaces in their slab's thickness and in how fully they're ended."], "members": [{"member": "TiN(111), with a full layer of NH in the places of the next N", "note": "1.1 per nm²; hydrogen-bonded; the search also met a lower product of a reaction, at -4.15 eV in r²SCAN+rVV10; its class is unchecked against measurements", "r²SCAN+rVV10": -0.49, "rev-vdW-DF2": -0.41, "vdW-DF2": -0.34}, {"member": "TiN(111), with a full layer of O in the places of the next N", "note": "1.1 per nm²; O bonded to the surface's Ti at 2.30 Å, hydrogen-bonded; the search also met a lower product of a reaction, at -4.81 eV in r²SCAN+rVV10; its class is unchecked against measurements", "r²SCAN+rVV10": -0.39, "rev-vdW-DF2": -0.28, "RPBE": -0.04}, {"member": "TiN(111), with a full layer of O in the places of the next N, and H on one O in three", "note": "1.1 per nm²; hydrogen-bonded; the search also met a lower product of a reaction, at -5.00 eV in r²SCAN+rVV10; its class is unchecked against measurements", "r²SCAN+rVV10": -0.83, "rev-vdW-DF2": -0.77, "vdW-DF2": -0.68}], "agreement": {"margin": 0.05, "all methods": {"on_each_member's_sign": {"agree": 2, "disagree": 0, "too_close_to_tell": 1}, "on_each_pair's_order": {"agree": 3, "disagree": 0}}, "rev-vdW-DF2 against r²SCAN+rVV10": {"on_each_member's_sign": {"agree": 3, "disagree": 0}, "on_each_pair's_order": {"agree": 3, "disagree": 0}, "mean_difference": 0.0833, "mean_absolute_difference_as_percent_of_the_mean_size": 14.6, "mean_absolute_difference_in_changes_between_members_as_percent_of_their_mean_size": 11.4}, "vdW-DF2 against r²SCAN+rVV10": {"on_each_member's_sign": {"agree": 2, "disagree": 0}, "on_each_pair's_order": {"agree": 1, "disagree": 0}, "mean_difference": 0.15, "mean_absolute_difference_as_percent_of_the_mean_size": 22.7, "mean_absolute_difference_in_changes_between_members_as_percent_of_their_mean_size": 0.0}}}]}